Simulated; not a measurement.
{"property": "binding of a point defect to a dislocation", "host": "W", "host_structure": "bcc", "dislocation": "1/2⟨111⟩ screw dislocation", "burgers_vector": "1/2⟨111⟩, 2.73 Å long", "line": "⟨111⟩", "defect": "Ge in place of W", "series": ["Substitutes for W, and its vacancy, at the 1/2⟨111⟩ screw dislocation in W, by defect", "Ge in place of W at the dislocations of W, by dislocation", "Substitutional Ge at the 1/2⟨111⟩ screw dislocation in bcc elements, by host"], "definition": "The defect's energy in the perfect crystal less that at its best place found at the core, each over the same cell without it, so that a positive value means attraction. The defect is defined by the atoms added and removed, and may take any shape.", "cell": "A periodic cell of 693 atoms, 8.2 Å long along the line, has two straight dislocations of opposite sign. Each lies 24 Å from the nearest other, and the cell was strained to cancel its mean normal stresses across the line, which leaves shear stresses of up to 0.2 GPa. One dislocation takes the defect.", "method": "Plane-wave PAW DFT in our DFT code, at 0 K, with no vibrations or spin–orbit coupling. Every run has a cutoff of 330 eV (the middle of its fade, and below the program's default for many elements), with our DFT code's larger frozen core for W, and Gaussian smearing of 0.25 eV. PBEsol relaxed the structures, at its own lattice. The values in r²SCAN and RPBE are single points on those, scaled to each one's own volume. Each supercell's energy follows our DFT code's search for lower electronic states, magnetic ones included. The reference is a perfect supercell of 216 atoms with the same length along the line. Forces are under 0.02 eV/Å, with the atoms over 11 Å across the line from the defect held, on a 1×1×2 k-mesh that is shifted by a quarter step. Half-shifted meshes of 2×2×8 and 3×3×8 in the two cells, run from the same moments with no new search, change PBEsol's binding by -0.03 eV, which is added to each method's value. They also decide between places within 0.08 eV.", "search": "At the core the learned potential PET-MAD made 22 relaxations, from unlike sites and from random leaps. DFT relaxed 4 structures: the lowest of those and some sites picked for their strain or bonding. The perfect crystal was searched likewise, with 1 in DFT.", "known_errors": "This kind of calculation narrowly missed its check against measurements. r²SCAN gave 9 of 13 bindings within a factor of 1.5 (median error 18%), while H in Al, N in Fe, O in Ta and Ag in Al were 36 to 70% too weak. Differences between like cases had 13 of 16 signs right, but a median error of 53%, where 50% was allowed. That covers only the hosts Al, Fe, Ni, Cu, Ag, Ta and W. In a test with embedded-atom potentials, this cell bound a vacancy 0% more strongly in W and 6% more strongly in Fe than a cell over twice as wide. In 5 DFT repeats, a line at least half as long again changed the binding by 0.015 eV (3%) on average. In 11 random cases, a search twice as wide and from another seed changed none by over 0.03 eV (3%). On nine bindings in Al, Cu, Mo and W, eight of them in smaller cells, r²SCAN in VASP differed by 0.012 eV (2%) on average, and by at most 0.035 eV (9%). On 27 in Al, Nb and Ta it differed by 0.029 eV (4%) on average, and most for Fe, whose moments differed too: by 0.12 eV (14%) in Ta, and by 0.23 eV in Nb, where our DFT code found no binding. In 58 tests of r²SCAN, PBEsol and RPBE on small cells, these settings gave forces within 0.5% of those at 600 eV with the default cores.", "binding_energy_eV": {"PBEsol": 0.9, "r²SCAN": 0.98, "RPBE": 0.9}, "agreement": "All find attraction. They span 0.08 eV, or 9% of their mean size.", "by_place": {"about": "PBEsol's binding at each unlike place that it relaxed, on the relaxations' mesh, plus the finer meshes' change of the best place's binding. So the other rows can be 0.1 eV off.", "columns": ["x from the core's middle (Å)", "y", "the clean site's volume (% over the crystal's)", "nearest atoms", "binding (eV)"], "rows": [[0.0, 1.5, 3.4, "11 W at 2.64–3.28 Å", 0.9], [2.7, 1.5, 1.4, "12 W at 2.64–3.17 Å", 0.67], [-14.2, -9.7, 0.1, "14 W at 2.74–3.16 Å", 0.03], [-12.9, -12.0, 0.1, "14 W at 2.75–3.15 Å", 0.02, "between the dislocations"]]}, "structures_in_PBEsol": {"about": "Of the main states. Atoms are given in Å from the guest, with z along the line, and at the core y normal to {110}. The crystal's nearest neighbours are 2.73 Å apart. A Löwdin charge depends on its basis, and suits only a comparison of the two places.", "clean_core": {"atoms_unlike_the_crystal's_by_common_neighbour_analysis_in_2.73_ang_of_line": {"other": 3}}, "at_the_core": {"ang_from_the_core's_middle": 1.5, "clean_site's_Voronoi_volume_percent_over_the_crystal's": 3.4, "nearest_atoms": "11 W at 2.64–3.28 Å", "ang_off_its_site": 0.06, "host_atoms_that_moved_over_0.3_bonds": 0, "Lowdin_charge_e": -0.45, "moment_added_to_the_cell_muB": 0.0, "atoms": ["Ge 0.00 0.00 0.00", "W -2.61 -0.06 -0.39", "W 2.62 -0.07 0.33", "W -1.31 2.16 1.07", "W 1.32 2.16 -1.11", "W 1.29 -2.30 0.84", "W -1.28 -2.30 -0.88", "W 0.05 -0.06 -2.78", "W -0.05 -0.05 2.78", "W 1.29 2.16 1.62", "W -1.28 2.16 -1.66", "W -1.33 -2.35 1.86", "W 1.35 -2.35 -1.91", "W -2.67 -0.08 2.35", "W 2.68 -0.08 -2.40", "W 2.63 -0.07 3.08", "W -2.62 -0.07 -3.13"]}, "in_the_perfect_crystal": {"nearest_atoms": "14 W at 2.75–3.14 Å", "ang_off_its_site": 0.0, "host_atoms_that_moved_over_0.3_bonds": 0, "Lowdin_charge_e": -0.42, "moment_added_to_the_cell_muB": 0.0, "atoms": ["Ge 0.00 0.00 0.00", "W -2.59 0.00 -0.92", "W 2.59 0.00 0.92", "W -1.30 -2.24 0.92", "W 1.30 2.24 -0.92", "W 1.30 -2.25 -0.92", "W -1.30 2.25 0.92", "W 0.00 0.00 -2.76", "W 0.00 0.00 2.76", "W -1.28 -2.22 -1.82", "W -1.28 2.22 -1.81", "W 1.28 -2.22 1.82", "W 2.56 0.00 -1.82", "W 1.28 2.22 1.82", "W -2.56 0.00 1.82"]}}, "run_times": ["PBEsol relaxation of the host alone in the dipole's cell, with a search for lower electronic states, in our DFT code (693 atoms): 180 s on one H200.", "a search of a defect's sites and shapes, with the learned potential PET-MAD, 2 runs (216 to 693 atoms): 56 to 64 s each on 16 vCPUs (Intel Xeon).", "PBEsol relaxation of the defect in the dipole's cell, with a search for lower electronic states, in our DFT code, 4 runs (693 atoms): 169 to 177 s each on one H100.", "PBEsol single point of the host alone in the dipole's cell, on a finer mesh, in our DFT code (693 atoms): 131 s on one H100.", "PBEsol single point of the defect in the dipole's cell, on a finer mesh, in our DFT code (693 atoms): 127 s on one H100.", "r²SCAN single point of the defect in the dipole's cell, with a search for lower electronic states, in our DFT code (693 atoms): 258 s on one H100.", "r²SCAN single point of the host alone in the dipole's cell, with a search for lower electronic states, in our DFT code (693 atoms): 254 s on one H200.", "RPBE single point of the defect in the dipole's cell, with a search for lower electronic states, in our DFT code (693 atoms): 136 s on one H100.", "RPBE single point of the host alone in the dipole's cell, with a search for lower electronic states, in our DFT code (693 atoms): 140 s on one H200.", "PBEsol relaxation of the host alone in the perfect supercell, with a search for lower electronic states, in our DFT code (216 atoms): 1,036 s on 8 vCPUs (AMD EPYC).", "PBEsol relaxation of the defect in the perfect supercell, with a search for lower electronic states, in our DFT code (216 atoms): 861 s on 8 vCPUs (AMD EPYC).", "PBEsol single point of the host alone in the perfect supercell, on a finer mesh, in our DFT code (216 atoms): 25 s on one H200.", "PBEsol single point of the defect in the perfect supercell, on a finer mesh, in our DFT code (216 atoms): 24 s on one H100.", "r²SCAN single point of the defect in the perfect supercell, with a search for lower electronic states, in our DFT code (216 atoms): 1,582 s on 8 vCPUs (AMD EPYC).", "r²SCAN single point of the host alone in the perfect supercell, with a search for lower electronic states, in our DFT code (216 atoms): 1,299 s on 8 vCPUs (AMD EPYC).", "RPBE single point of the defect in the perfect supercell, with a search for lower electronic states, in our DFT code (216 atoms): 916 s on 8 vCPUs (AMD EPYC).", "RPBE single point of the host alone in the perfect supercell, with a search for lower electronic states, in our DFT code (216 atoms): 767 s on 8 vCPUs (AMD EPYC)."]}